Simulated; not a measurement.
{"series": "Wet etching by H₂O₂ with F⁻, as an oxidant, with 3 further water molecules: Si–H, with OH or SiH₃ on the centre", "what_changes": "the number of SiH₃ groups on the centre", "about": "These values are gathered from the members' own records, and the series may have further members that aren't given here. A pair of members is compared in the methods that have both. The methods disagree on it if two put it in opposite orders, each by more than any stated margin, and it's otherwise too close to tell if one is within that margin. Signs are counted likewise. A percentage is null where the mean size is within the margin. Agreement between methods doesn't show that they're right.", "quantities": [{"quantity": "the free-energy barrier at 25 °C, in kJ/mol, as the largest rise from the separate reactants, their complex or an intermediate", "methods_and_checks": ["Each cluster is a free molecule, whose name gives the bond that breaks after a dash, or as atoms 1 and 2 of its SMILES, and one step's rate isn't a film's etch rate. The functionals' values are def2-TZVPD single points by PySCF 2.15.1, in SMD water unless another continuum is named, on B3LYP-D4's structures, which a learned potential proposed, and with B3LYP-D4's vibrations. Any CCSD(T) is Psi4 1.11's DLPNO, with MP2's correction to the basis limit and ωB97M-V's solvation. The separate reactants are the cluster alone, and the etchant with its waters, each at 1 mol/L but for water, which is pure. Every method's barrier is along the path whose top is the lowest found by ωB97M-V, though it may start from a minimum beside that path, and every method's highest free energy is on that same path, which needn't be the lowest by the other methods. These calculations missed their check against measurements. ωB97M-V's barriers are 13 kJ/mol (17%) off on average for molecules in water, and order 49 of 53 clearly different pairs rightly, but its differences are about as far off as the measured ones are large. Against films' etch rates it's 27 kJ/mol (30%) off for Si, Ge and their compounds, and 44 (54%) too low for metals' oxides. It orders only 24 of 35 clear pairs of films rightly, and wrongly makes nitride faster than silica in dilute HF, and Ge slower than Si in H₂O₂.", "In our oxidations by peroxides, ωB97M-V is on average 14 kJ/mol (about 12% of the barrier) above CCSD(T) at 100 highest saddles whose O–O is over 1.7 Å, by up to 49, but on average level with it at 292 shorter ones. So a barrier with a long O–O is probably too high, and its choice between two mechanisms with unlike O–O lengths is unreliable.", "The products' complex is the lowest oxidised form that was found, which may lie further steps beyond the last saddle.", "The etchant's parts start together, and the cost of bringing them together from a dilute bath is left out."], "members": [{"member": "Si(OH)₃–H", "note": "Oxidation in several steps. Its zero leaves out the coming together of F⁻ and H₂O₂ from a dilute bath, whose free energy is −6 kJ/mol by ωB97M-V at 1 mol/L, from three waters round each.", "ωB97M-V": 119.9, "PBE0-D3(BJ)": 96.8, "r²SCAN-D4": 74.1, "LC-ωPBE-D3(BJ)": 142.4, "CCSD(T)": 108.9, "ωB97M-V in C-PCM": 103.4}, {"member": "Si(SiH₃)(OH)₂–H", "note": "Oxidation in several steps. Its zero leaves out the coming together of F⁻ and H₂O₂ from a dilute bath, whose free energy is −6 kJ/mol by ωB97M-V at 1 mol/L, from three waters round each.", "ωB97M-V": 119.4, "PBE0-D3(BJ)": 98.0, "LC-ωPBE-D3(BJ)": 143.9, "CCSD(T)": 111.0, "ωB97M-V in C-PCM": 109.1}, {"member": "Si(SiH₃)₂(OH)–H", "note": "Oxidation in several steps. Its zero leaves out the coming together of F⁻ and H₂O₂ from a dilute bath, whose free energy is −6 kJ/mol by ωB97M-V at 1 mol/L, from three waters round each.", "ωB97M-V": 111.5, "PBE0-D3(BJ)": 93.8, "r²SCAN-D4": 60.4, "LC-ωPBE-D3(BJ)": 135.8, "CCSD(T)": 106.0, "ωB97M-V in C-PCM": 100.6}, {"member": "Si(SiH₃)₃–H", "note": "Oxidation in several steps. Its zero leaves out the coming together of F⁻ and H₂O₂ from a dilute bath, whose free energy is −6 kJ/mol by ωB97M-V at 1 mol/L, from three waters round each.", "ωB97M-V": 144.3, "PBE0-D3(BJ)": 129.0, "r²SCAN-D4": 97.1, "LC-ωPBE-D3(BJ)": 171.6, "ωB97M-V in C-PCM": 139.8}]}, {"quantity": "the path's highest free energy above the separate reactants at 25 °C, in kJ/mol", "methods_and_checks": ["Each cluster is a free molecule, whose name gives the bond that breaks after a dash, or as atoms 1 and 2 of its SMILES, and one step's rate isn't a film's etch rate. The functionals' values are def2-TZVPD single points by PySCF 2.15.1, in SMD water unless another continuum is named, on B3LYP-D4's structures, which a learned potential proposed, and with B3LYP-D4's vibrations. Any CCSD(T) is Psi4 1.11's DLPNO, with MP2's correction to the basis limit and ωB97M-V's solvation. The separate reactants are the cluster alone, and the etchant with its waters, each at 1 mol/L but for water, which is pure. Every method's barrier is along the path whose top is the lowest found by ωB97M-V, though it may start from a minimum beside that path, and every method's highest free energy is on that same path, which needn't be the lowest by the other methods. These calculations missed their check against measurements. ωB97M-V's barriers are 13 kJ/mol (17%) off on average for molecules in water, and order 49 of 53 clearly different pairs rightly, but its differences are about as far off as the measured ones are large. Against films' etch rates it's 27 kJ/mol (30%) off for Si, Ge and their compounds, and 44 (54%) too low for metals' oxides. It orders only 24 of 35 clear pairs of films rightly, and wrongly makes nitride faster than silica in dilute HF, and Ge slower than Si in H₂O₂.", "In our oxidations by peroxides, ωB97M-V is on average 14 kJ/mol (about 12% of the barrier) above CCSD(T) at 100 highest saddles whose O–O is over 1.7 Å, by up to 49, but on average level with it at 292 shorter ones. So a barrier with a long O–O is probably too high, and its choice between two mechanisms with unlike O–O lengths is unreliable.", "The products' complex is the lowest oxidised form that was found, which may lie further steps beyond the last saddle.", "The etchant's parts start together, and the cost of bringing them together from a dilute bath is left out."], "members": [{"member": "Si(OH)₃–H", "ωB97M-V": 119.9, "PBE0-D3(BJ)": 96.8, "r²SCAN-D4": 74.1, "LC-ωPBE-D3(BJ)": 142.4, "CCSD(T)": 108.9, "ωB97M-V in C-PCM": 103.4}, {"member": "Si(SiH₃)(OH)₂–H", "ωB97M-V": 119.4, "PBE0-D3(BJ)": 98.0, "LC-ωPBE-D3(BJ)": 143.9, "CCSD(T)": 111.0, "ωB97M-V in C-PCM": 109.1}, {"member": "Si(SiH₃)₂(OH)–H", "ωB97M-V": 111.5, "PBE0-D3(BJ)": 93.8, "r²SCAN-D4": 60.4, "LC-ωPBE-D3(BJ)": 135.8, "CCSD(T)": 106.0, "ωB97M-V in C-PCM": 100.6}, {"member": "Si(SiH₃)₃–H", "ωB97M-V": 144.3, "PBE0-D3(BJ)": 129.0, "r²SCAN-D4": 97.1, "LC-ωPBE-D3(BJ)": 171.6, "ωB97M-V in C-PCM": 139.8}]}]}